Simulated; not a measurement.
{"reaction": "RuF5 + TiCl4 → RuClF4 + TiCl3F", "what": "Exchange of ligands in the gas: F on Ru changes places with Cl on the Ti of TiCl4.", "about": "One reaction of two uncharged molecules in the gas. The first is a precursor for atomic layer or chemical vapour deposition, a fragment of one or the product of its earlier exchanges, and the other a co-reactant, etchant, by-product or radical that it may meet. Such reactions run where doses overlap, and are only analogues of those on a surface. The reaction was listed by rule, so the same pair may react faster in another way, and its molecules may never have been made. Each is taken as a monomer, though some, such as BH3 and many of Al's, dimerise. Formulas show which atoms are joined, and no multiple bonds.", "method": {"program": "PySCF 2.15.1, in Gaussian basis sets with density fitting. Elements beyond Kr have scalar-relativistic core potentials, and lighter ones no relativity.", "search": "The learned potential OrbMol-v2 searched each molecule's shapes, conformers and spins. It sought the path from random guesses with the bonds half made, and by drawing the free molecules together, and followed each saddle down on both sides. Isomers of one complex are taken to interconvert freely.", "structures": "The lowest few forms of each molecule and the lowest path's saddles were relaxed in ωB97X-D3(BJ), in def2-TZVP with def2-SVP on C and H. So were that path's intermediates, and the reactants' complex and the deepest one where the potential binds them by over 34 kJ/mol, in one whole spin. That functional also gave the harmonic vibrations (by finite differences), the dipoles, the Mayer bond orders and the Hirshfeld charges, whose free atoms are spherical, spin-restricted Hartree–Fock ones. A structure that is marked as repeated is ωB97X-V's instead, as are its vibrations.", "energies": "Single points on those structures in def2-TZVPD, with no counterpoise correction. ωB97M-V is the main method, and each molecule has the spin that is lowest in it. Open shells are unrestricted, and so is a singlet saddle, pair's complex or molecule with a partly filled d shell, where ωB97X-D3(BJ) finds that lower. Those states were tested for stability only in that functional, from which the others start. The d⁰ molecules of Cr, Ru and Os were tested too, unless a doubt says otherwise, but are taken as open shells only where all four functionals prefer that by 8 kJ/mol or more, since exact exchange favours it. Other singlet molecules are restricted and untested. r²SCAN has no exact exchange, and usually puts barriers too low. Spin–orbit coupling is left out, but for the levels of free O, OH and halogen atoms, which are from separate first-order PBE0 runs in our DFT code.", "CCSD(T)": "On restricted Hartree–Fock orbitals with a frozen core, in def2-TZVPP, plus MP2's change on going to def2-QZVPP. It isn't extrapolated to a complete basis. Transition metals' outer s and p shells, and the d shells of Ga to Br and In to I, are correlated in these valence bases with no counterpoise correction, which overbinds their saddles and complexes (by up to 26 kJ/mol, or 39%, in a few tests in MP2).", "thermal_terms": "Ideal gases at 1 bar, of rigid rotors with unscaled harmonic vibrations, each in one conformer. The entropy of modes under about 100 cm⁻¹ is damped by Grimme's formula. All the methods share these terms.", "rates": "Transition-state theory from the free reactants over each saddle, with Eckart's tunnelling. That is in series with their meeting, as hard spheres 5 Å across, and with the products' parting, by detailed balance with such a meeting (or for a single product, with its falling apart at kT/h). They're forward rates, in the limit of high pressure, with any complex in a steady state. An error of 10 kJ/mol changes one eightfold at 300 °C. The shared entropies' error can be tenfold too, and isn't in the spread."}, "known_errors": ["Against measurements on small molecules, ωB97M-V missed three of our five marks. Its reaction enthalpies are off by 7 kJ/mol on average (8%) in 27 cases with no transition metal, which passed, and by 20 (24%) in 14 with one, which missed. Its 16 rates of abstraction are off threefold on average, which passed. Its 12 other rates are off twentyfold, and their changes between like cases by 106%, which missed. The worst are its only two of transition metals: Ti(NMe2)4 with NH3 is ten million times too slow, for no known reason, and Fe(CO)4 with H2, which changes spin, 20,000 times too fast. Its 20 activation energies are off by 7 kJ/mol (42%), which missed. In that order CCSD(T), which lacks that Ti case, is off by 6%, 16%, elevenfold, eightfold and 21%. Four more cases have no calculated rate. Nearly all the rates are of silanes and germanes, and none is of Mo, W, Ru, Rh or Ir, nor of an exchange between centres, a silylation, an addition to an oxo or a transfer of O.", "In 47 random cases with a rate, most of them small, a separate search from other random starts gave one over ten times higher in 1 (2%), by 300,000 times, and over ten times lower in 2.", "DFT refines only the potential's lowest saddle for a stage, unless that fails. "], "molecules": {"RuF5": {"spin": "quartet", "reacting_bonds": ["Ru–F 1.83 Å, order 0.89"], "charges_e": ["Ru +1.02"], "dipole_D": 0.68, "symmetry_number": 4}, "TiCl4": {"spin": "singlet", "reacting_bonds": ["Ti–Cl 2.16 Å, order 1.20"], "dipole_D": 0.0, "symmetry_number": 12}, "RuClF4": {"spin": "quartet", "reacting_bonds": ["Ru–Cl 2.14 Å, order 1.23"], "charges_e": ["Ru +0.91"], "dipole_D": 0.94, "symmetry_number": 4}, "TiCl3F": {"spin": "singlet", "reacting_bonds": ["Ti–F 1.73 Å, order 1.03"], "dipole_D": 0.19, "symmetry_number": 3}}, "reaction_enthalpy_at_298_K_kJ_mol": {"ωB97M-V": -87.1, "PW6B95-D3(BJ)": -87.6, "PBE0-D3(BJ)": -85.8, "r²SCAN-D4": -82.8, "CCSD(T)": -86.5, "range": "4.8 kJ/mol, 6% of their mean size", "signs": "agree"}, "of_which_zero_point_kJ_mol": 0.1, "reaction_entropy_at_298_K_J_mol_K": 9.6, "ωB97M-V_reaction_free_energy_at_1_bar_kJ_mol": {"100 °C": -90.8, "200 °C": -92.0, "300 °C": -93.2, "400 °C": -94.4}, "paths": [{"whole_spin": "quartet", "tries": 64, "path": "The lowest found. A lower one may exist.", "stages": [{"repeated": "So it was repeated in ωB97X-V, which gave any structure and vibrations here.", "no_saddle_in_DFT": "On the potential the free reactants can fall together into the products' complex with no barrier. ωB97X-V single points at 22 places on that approach, from -6 to -134 kJ/mol over those molecules in their lowest spins (with the zero of the first run), rise by 7 kJ/mol, so there may be a barrier of up to about that, but a search from their top found no saddle of this reaction."}], "lowest_complexes_found": [{"what": "the products' complex", "enthalpy_over_the_free_reactants_at_298_K_kJ_mol": {"ωB97M-V": -185.4, "PW6B95-D3(BJ)": -186.1, "PBE0-D3(BJ)": -179.5, "r²SCAN-D4": -187.3, "range": "7.8 kJ/mol, 4% of their mean size", "signs": "agree"}, "entropy_at_298_K_J_mol_K": -159.5, "parting": ["Ru–F 4.38 Å, order 0.00", "Ti–Cl 4.95 Å, order 0.00"], "forming": ["Ru–Cl 2.18 Å, order 1.19", "Ti–F 1.73 Å, order 1.07"], "other_bonds_between_the_two": ["Ru–Cl 2.39 Å, order 0.65", "F–Ti 2.01 Å, order 0.36"], "charge_on_the_first_reactants_atoms_e": -0.19, "spin_on_them": 2.71}, {"what": "the reactants' complex", "enthalpy_over_the_free_reactants_at_298_K_kJ_mol": {"ωB97M-V": -9.9, "PW6B95-D3(BJ)": -13.2, "PBE0-D3(BJ)": -8.8, "r²SCAN-D4": -9.3, "range": "4.4 kJ/mol, 43% of their mean size", "signs": "agree"}, "entropy_at_298_K_J_mol_K": -136.0, "parting": ["Ru–F 1.83 Å, order 0.84", "Ti–Cl 2.16 Å, order 1.17"], "forming": ["Ru–Cl 3.98 Å, order 0.00", "Ti–F 3.19 Å, order 0.00"], "charge_on_the_first_reactants_atoms_e": 0.03, "spin_on_them": 3.0}]}], "rates": {"no_saddle": "The methods enter only by the reaction's free energy, so their agreement says nothing of the rate's error.", "°C": [100, 200, 300, 400], "log10_rate_constant_cm3_per_molecule_and_s": {"hard spheres": [-9.6, -9.6, -9.6, -9.5]}, "ωB97M-V_log10_chance_per_collision": [0.0, 0.0, 0.0, 0.0], "ωB97M-V_limited_at_300_°C_by": "the reactants' meeting, so this is only a ceiling, and the need to line up can make the real rate far lower"}, "doubts": ["Some of these results are doubtful; see the notes after them."], "notes_on_the_results": {"doubts": ["A stage of the quartet path has no saddle in DFT, and its rate takes that stage to be no bottleneck."]}, "run_times": ["search over shapes, conformers and spins, with the learned potential OrbMol-v2, 4 runs (5 to 6 atoms): 16 to 32 s each on 4 vCPUs (AMD EPYC, Intel Xeon).", "ωB97X-D3(BJ) relaxations and vibrations, and single points in four functionals, in PySCF, 2 runs (6 atoms): 4,537 to 6,607 s each on 16 vCPUs (AMD EPYC).", "ωB97X-D3(BJ) relaxations and vibrations, and single points in four functionals, in PySCF, 2 runs (5 atoms): 141 to 186 s each on 8 vCPUs (AMD EPYC).", "search for a reaction's path, with the learned potential OrbMol-v2 (11 atoms): 142 s on 16 vCPUs (Intel Xeon).", "ωB97X-D3(BJ) single points along a path, and a saddle search from its top, in PySCF (11 atoms): 13,512 s on 16 vCPUs (AMD EPYC).", "ωB97X-V single points along a path, and a saddle search from its top, in PySCF (11 atoms): 13,758 s on 32 vCPUs (AMD EPYC).", "ωB97X-D3(BJ) relaxation of a complex, its vibrations, and single points in four functionals, in PySCF, 2 runs (11 atoms): 3,968 to 5,013 s each on 16 vCPUs (AMD EPYC, Intel Xeon).", "CCSD(T) in a triple-zeta basis, and MP2 in that and a quadruple-zeta one, in PySCF, 2 runs (6 atoms): 1,750 to 3,148 s each on 16 vCPUs (AMD EPYC).", "CCSD(T) in a triple-zeta basis, and MP2 in that and a quadruple-zeta one, in PySCF, 2 runs (5 atoms): 345 to 423 s each on 8 vCPUs (AMD EPYC)."]}